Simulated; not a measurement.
{"series": "Core-level shifts of the host's atoms around a guest on a site of Zr next to Y on a site of Hf in Hf₀.₅Zr₀.₅O₂ in hafnia's polar orthorhombic form, with Hf and Zr in alternate (001) planes", "what_changes": "the guest and the charge, and with them at times the shape or the kind of site", "about": "These values are gathered from the members' own records, and the series may have further members that aren't given here. A pair of members is compared in the methods that have both. The methods disagree on it if two put it in opposite orders, each by more than any stated margin, and it's otherwise too close to tell if one is within that margin. Signs are counted likewise. A percentage is null where the mean size is within the margin. Agreement between methods doesn't show that they're right.", "quantities": [{"quantity": "the O 1s shift of any O that is bonded to H, or else of the defect's own O, or else of the one whose bonds it changes most, or if our count of bonds finds none, of the one within 5.5 Å that has the largest initial-state shift, against its own site in the perfect crystal (or, if it's on none, the mean of the sites), in eV", "methods_and_checks": ["Each is a ΔSCF shift in VASP, with a whole core hole, on r²SCAN's structure in a cell of 144 sites, and is positive for a higher binding energy. A small v is a vacancy. This method missed its lab check: r²SCAN's shifts of hosts' atoms were a mean 56% off those measured for the same bonds at surfaces, at interfaces and in films, mostly too large at charged defects and too small at neutral ones, and its shifts of guests were 89% off. That of Si–H in silicon had the wrong sign, and no metal's line was checked."], "members": [{"member": "Al_Zr–Y_Hf(-2)", "note": "The O is on or near a site of its own, 1.9 Å from the nearest part of the defect, and has 1 Al at 1.86 Å, 1 Zr at 2.09 Å and 1 Y at 2.30 Å.", "r²SCAN": -0.71, "HSE06": -0.77, "PBEsol": -0.69}, {"member": "Al_Zr–Y_Hf(0)", "note": "The O is on or near a site of its own, 2.1 Å from the nearest part of the defect, and has 1 O at 1.51 Å, 1 Al at 2.08 Å, 1 Zr at 2.18 Å and 1 Y at 2.39 Å. With the hole the lowest empty level lies only 0.19 eV in r²SCAN and 0.13 eV in PBEsol above the highest filled one, at this k-point. So some charge may have fallen towards that hole, or another final state may lie close by, and this shift is less sure.", "r²SCAN": 2.67, "HSE06": 2.81, "PBEsol": 2.52}, {"member": "La_Zr–Y_Hf(0)", "note": "The O is on or near a site of its own, 2.3 Å from the nearest part of the defect, and has 1 Hf at 2.06 Å, 1 Zr at 2.15 Å, 1 La at 2.27 Å and 1 Y at 2.29 Å. Another O's initial-state shift in r²SCAN is the other way, +3.15 eV against this one's -0.43.", "r²SCAN": -0.38, "HSE06": -0.42, "PBEsol": -0.34}], "agreement": {"margin": 0.1, "all methods": {"on_each_member's_sign": {"agree": 3, "disagree": 0}, "on_each_pair's_order": {"agree": 3, "disagree": 0}}, "HSE06 against r²SCAN": {"on_each_member's_sign": {"agree": 3, "disagree": 0}, "on_each_pair's_order": {"agree": 3, "disagree": 0}, "mean_difference": 0.0133, "mean_absolute_difference_as_percent_of_the_mean_size": 6.4, "mean_absolute_difference_in_changes_between_members_as_percent_of_their_mean_size": 5.9}, "PBEsol against r²SCAN": {"on_each_member's_sign": {"agree": 3, "disagree": 0}, "on_each_pair's_order": {"agree": 3, "disagree": 0}, "mean_difference": -0.03, "mean_absolute_difference_as_percent_of_the_mean_size": 5.6, "mean_absolute_difference_in_changes_between_members_as_percent_of_their_mean_size": 5.6}}}]}